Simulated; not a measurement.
{"material": "amorphous Si₇₈Ta₂₂ oxide", "family": "silicate, aluminate and oxynitride glasses", "design": {"Al": 0, "Mg": 0, "Sr": 0, "La": 0, "Y": 0, "Sc": 0, "Ta": 22, "Ti": 0, "nitrogen": 0}, "nominal_atomic_percent": {"Si": 25.08, "Ta": 7.07, "O": 67.85}, "method": "One small cell of this glass, which a learned potential quenched from the melt. r²SCAN in the DFT code relaxed the atoms without spin, in a cell whose volume the potential had set, and HSE06 was run on the result. A gap lies between a cell's highest filled and lowest empty levels at Γ, so tail and defect states count. The formation energy is from the elements' crystals and O₂ and N₂ molecules, with no correction. The quench is many orders of magnitude faster than any real melt's, and the glass has no hydrogen or pores, so a deposited film may be denser or lighter. This composition may crystallise or unmix when it is really melted.", "check_against_measurements": "None of these values has been checked against measurements.", "atoms_in_the_cell": {"O": 52, "Si": 21, "Ta": 4}, "shows_crystalline_order": false, "formation_energy_ev_per_atom": -2.94, "r2scan_gap_ev": 4.379, "hse06_gap_ev": 5.541, "relaxation": {"converged": true, "steps": 9, "energy_change_ev": -0.14, "largest_force_left_ev_per_angstrom": 0.037}, "structure_from_the_learned_potential": {"cubic_cell_side_angstrom": 10.641, "positions_angstrom": {"O": [[5.103, 4.015, 2.503], [4.742, 10.608, 6.472], [1.096, 8.184, 10.345], [1.018, 1.836, 2.296], [6.486, 0.251, 0.623], [4.553, 4.287, 6.708], [6.165, 2.096, 6.952], [2.561, 5.706, 8.138], [10.483, 4.127, 2.902], [8.331, 10.546, 2.428], [5.681, 10.37, 3.102], [9.204, 5.893, 1.384], [6.81, 2.008, 2.602], [7.893, 1.869, 9.731], [3.499, 2.414, 1.135], [7.176, 4.523, 6.892], [7.351, 10.416, 6.112], [5.158, 1.963, 9.785], [9.433, 3.3, 6.491], [6.468, 0.081, 8.566], [9.799, 0.616, 6.037], [4.369, 8.511, 1.915], [3.836, 9.656, 10.215], [3.938, 8.935, 4.565], [2.511, 1.425, 9.395], [2.494, 9.18, 7.725], [8.975, 3.368, 0.863], [2.987, 10.637, 2.856], [3.917, 6.888, 6.276], [2.519, 3.608, 3.348], [5.091, 6.008, 8.561], [3.315, 3.825, 9.612], [10.574, 2.382, 9.735], [0.952, 2.089, 7.314], [9.24, 8.73, 6.995], [0.738, 5.657, 10.518], [9.716, 8.399, 1.771], [3.457, 7.128, 10.479], [7.33, 7.196, 8.069], [8.84, 4.176, 8.944], [5.214, 8.51, 7.817], [9.397, 7.512, 9.379], [0.371, 10.161, 3.079], [7.77, 4.374, 2.96], [0.607, 2.487, 4.798], [9.383, 5.983, 7.147], [3.041, 5.024, 1.268], [5.889, 7.895, 10.297], [9.092, 9.183, 4.459], [0.529, 10.629, 8.831], [6.124, 3.402, 4.76], [1.508, 10.534, 0.688]], "Si": [[4.445, 8.329, 0.309], [3.656, 2.363, 10.156], [9.519, 9.553, 2.923], [8.878, 9.904, 5.908], [9.062, 2.939, 9.97], [0.981, 3.045, 3.344], [8.89, 7.39, 7.83], [6.5, 1.048, 9.855], [0.945, 1.548, 8.819], [6.454, 3.452, 3.201], [6.823, 0.453, 2.202], [8.724, 4.49, 7.348], [10.472, 2.099, 6.137], [5.981, 3.576, 6.342], [3.557, 3.755, 2.095], [6.181, 0.477, 7.008], [4.005, 5.683, 7.363], [1.512, 0.298, 2.23], [9.123, 4.432, 2.056], [4.232, 9.617, 3.122], [5.908, 7.399, 8.732]], "Ta": [[2.556, 5.523, 10.099], [10.196, 7.168, 0.354], [1.97, 9.672, 9.665], [3.898, 8.854, 6.524]]}}, "structure_relaxed_by_dft": {"cubic_cell_side_angstrom": 10.641, "positions_angstrom": {"O": [[5.128, 3.957, 2.539], [4.811, 10.541, 6.443], [1.033, 8.159, 10.195], [1.018, 1.867, 2.215], [6.453, 0.285, 0.631], [4.579, 4.28, 6.715], [6.175, 2.066, 6.966], [2.64, 5.716, 8.169], [10.504, 4.146, 2.881], [8.272, 10.431, 2.425], [5.625, 10.387, 3.107], [9.195, 5.867, 1.344], [6.868, 1.973, 2.646], [7.87, 1.897, 9.718], [3.552, 2.38, 1.133], [7.187, 4.497, 6.948], [7.421, 10.41, 6.146], [5.144, 1.968, 9.739], [9.478, 3.329, 6.525], [6.493, 0.067, 8.578], [9.845, 0.646, 6.064], [4.349, 8.52, 1.915], [3.774, 9.641, 10.215], [3.829, 8.969, 4.545], [2.494, 1.368, 9.42], [2.45, 9.181, 7.683], [8.996, 3.324, 0.879], [2.95, 0.014, 2.787], [3.965, 6.898, 6.291], [2.53, 3.601, 3.325], [5.166, 6.014, 8.553], [3.193, 3.769, 9.59], [10.572, 2.393, 9.702], [1.02, 2.14, 7.296], [9.331, 8.749, 7.036], [0.756, 5.683, 10.58], [9.791, 8.388, 1.797], [3.451, 7.131, 10.488], [7.271, 7.394, 7.975], [8.861, 4.202, 8.975], [5.052, 8.548, 7.939], [9.269, 7.467, 9.432], [0.328, 10.245, 3.085], [7.791, 4.361, 2.957], [0.599, 2.484, 4.757], [9.334, 6.015, 7.177], [3.123, 4.978, 1.226], [5.879, 7.924, 10.32], [9.145, 9.184, 4.494], [0.513, 0.017, 8.781], [6.192, 3.4, 4.791], [1.422, 10.449, 0.67]], "Si": [[4.423, 8.346, 0.314], [3.637, 2.343, 10.152], [9.526, 9.545, 2.944], [8.952, 9.919, 5.941], [9.067, 2.942, 9.972], [0.994, 3.052, 3.304], [8.853, 7.427, 7.838], [6.488, 1.058, 9.85], [0.959, 1.564, 8.792], [6.49, 3.425, 3.226], [6.796, 0.426, 2.216], [8.736, 4.498, 7.382], [10.518, 2.132, 6.14], [6.0, 3.557, 6.372], [3.595, 3.718, 2.094], [6.216, 0.444, 7.012], [4.062, 5.686, 7.37], [1.475, 0.313, 2.181], [9.132, 4.414, 2.05], [4.176, 9.63, 3.115], [5.883, 7.454, 8.751]], "Ta": [[2.568, 5.524, 10.109], [10.179, 7.161, 0.363], [1.923, 9.657, 9.618], [3.866, 8.84, 6.515]]}}, "run_times": ["a learned potential's quench at 7 K/ps in LAMMPS, 4 melts to a run, 4 runs (398 atoms): 3,934 to 5,872 s each on 4 vCPUs (AMD EPYC).", "a learned potential's quench of 6 small cells in LAMMPS (81 atoms): 241 s on 4 vCPUs (AMD EPYC).", "r²SCAN relaxation, 6 runs (77 to 81 atoms): 42 to 91 s each on 16 vCPUs (AMD EPYC).", "r²SCAN single point, 6 runs (77 to 81 atoms): 8 to 13 s each on 16 vCPUs (AMD EPYC, Intel Xeon).", "HSE06 single point, 6 runs (77 to 81 atoms): 22 to 29 s each on 16 vCPUs (AMD EPYC)."]}